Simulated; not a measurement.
{"formula": "Rb2Cu4Cm4S9", "space_group": "C2/m", "property": "orbital make-up of the electronic states", "method": {"name": "r²SCAN, with Löwdin's projections of the states", "program": "our DFT code", "known_error": "In our tests on 61 crystals, our DFT code and VASP agreed within 0.05 eV on a centre and 1 point on a share nine times in ten, but another choice of orbitals often changes a share by 10 to 60% of itself, and typically moves a centre by 0.1 eV, or by 0.3 for an early metal's d and 0.7 for a metal's p."}, "notes": ["Our DFT code projects the states on free atoms' orbitals, made orthogonal by Löwdin's method, and our own script averages over energy, so counts and shares are approximate.", "A shell's centre is the mean energy of the middle 80% of its filled states, over all its element's atoms, and its marks are the means around their 10% and 90% points. Its count includes its share of the bonds, so a formally empty shell has one too.", "Energies are from the valence-band top, and states are counted down to −12 eV, or −17 for Rb 4p, Cm 6d and S 3p. A shell may have gaps between its marks, so its centre is a mean and needn't be a level. Weight in a distant band can pull a mark far out, and the centre too.", "In reality the 5f states of Cm are much changed by spin–orbit coupling and by correlation, which are left out, so their figures are only a rough guide.", "The shares of the highest filled and the lowest empty state are means over any states that are degenerate with them. Those within 0.3 eV can differ, since a flatter band nearby can outweigh that state.", "The rest of the states lies in shells that aren't named, such as most elements' outer s, or in no orbital, as between the atoms. Most metals' empty p shells aren't projected on, so their neighbours' counts and shares take in part of that weight.", "The d shell of Cm is wide enough to take in part of the neighbours' states, so its weight in the filled states can be too high.", "These states are calculated without spin–orbit coupling, which would split Rb 4p.", "The remaining notes are on the crystal's structure and ground state.", "Nearly all the compounds of Cm from which the hull is built are copies of like elements' compounds, so a missing competing phase is likelier than usual.", "r²SCAN can choose the wrong magnetic order, or give one to a crystal that really has none."], "structure": {"cell": {"a": 13.99, "b": 4.005, "c": 16.219, "beta": 109.13}, "sites": [["Rb", "4i", 0.0264, 0, 0.7691], ["Cu", "4i", 0.2483, 0, 0.2275], ["Cu", "4i", 0.4332, 0, 0.5406], ["Cm", "4i", 0.2322, 0, 0.6037], ["Cm", "4i", 0.3457, 0, 0.9465], ["S", "2a", 0, 0, 0], ["S", "4i", 0.1359, 0, 0.4263], ["S", "4i", 0.2986, 0, 0.1029], ["S", "4i", 0.3399, 0, 0.7773], ["S", "4i", 0.3928, 0, 0.3758]], "relaxed_in": "r²SCAN", "starting_structure": "a guess, made by putting other elements into another crystal's structure, with its cell estimated from like compounds, by learned potentials and a fit to DFT's volumes"}, "values": {"filled_shells": {"Rb 4p": {"electrons_per_atom": 6.0, "centre_eV": -10.98, "lower_mark_eV": -11.2, "upper_mark_eV": -10.9}, "Cu 3d": {"electrons_per_atom": 9.7, "centre_eV": -1.92, "lower_mark_eV": -3.7, "upper_mark_eV": -0.8}, "Cm 6d": {"electrons_per_atom": 2.0, "centre_eV": null, "lower_mark_eV": null, "upper_mark_eV": -1.4}, "Cm 5f": {"electrons_per_atom": 7.2, "centre_eV": -2.98, "lower_mark_eV": -3.7, "upper_mark_eV": -2.2}, "S 3p": {"electrons_per_atom": 4.8, "centre_eV": -3.22, "lower_mark_eV": -4.9, "upper_mark_eV": -1.0}}, "shares_within_0.3_eV_of_the_valence_band_top_percent": {"S 3p": 47, "Cu 3d": 42, "Cm 5f": 6, "Cm 6d": 2, "the rest": 3}, "shares_within_0.3_eV_of_the_conduction_band_bottom_percent": {"Cm 6d": 68, "Cm 5f": 15, "S 3p": 8, "Cu 3d": 1, "the rest": 8}, "shares_of_the_highest_filled_state_percent": {"S 3p": 53, "Cu 3d": 36, "Cm 5f": 8, "Cm 6d": 1, "the rest": 3}, "shares_of_the_lowest_empty_state_percent": {"Cm 6d": 74, "S 3p": 9, "Cm 5f": 7, "Cu 3d": 1, "the rest": 9}}, "ground_state": {"method": "r²SCAN", "program": "our DFT code", "energy_above_hull_meV_per_atom": 9, "magnetic_order": "antiferromagnetic"}, "notes_on_the_results": {"notes": ["Part of Cm 6d lies far down, among the s bands, which pull its lower mark down to −12.9 eV, and can pull its centre too, which comes out at −4.63 eV, so neither is given as a value.", "The highest energy at which Rb 4p holds most of the states is −10.82 eV, and the next band begins 4.90 eV above that.", "The remaining notes are on the crystal's structure and ground state.", "The crystal's relaxation began in space group P-1 with 19 atoms in the primitive cell, and ended within 0.03 Å of the higher symmetry of space group C2/m.", "At its size, the gap in r²SCAN is typically 20 to 40% too narrow, by our tests, and can be under half the real one."]}, "run_times": {"this_property": ["Our DFT code, r²SCAN single point with density of states (19 atoms, 84 k-points, 480-point k-mesh for the density of states, spin-polarised): 10 min on 16 vCPUs (Intel Xeon)."]}}